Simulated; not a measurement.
{"formula": "Sc2SeO6", "space_group": "P321", "property": "elastic stiffness", "method": {"name": "r²SCAN, from the stresses under strains of about 1% with the atoms relaxed, at 0 K", "program": "dft", "known_error": "In our tests of r²SCAN on semiconductors and insulators without moments, the bulk modulus was typically 6% from the measured one (167 crystals), and the shear modulus 4%, mostly too high (57)."}, "notes": ["The constants are the independent ones, in Voigt's notation, with x along a and y in the plane of a and b.", "The first three moduli are a polycrystal's, as Hill's means of Reuss's and Voigt's bounds, and they give the sound speeds and the Debye temperature. The hydrostatic bulk modulus is a single crystal's, in the limit of zero pressure. The minimum conductivity is Cahill's estimate of what vibrations alone would carry in the same solid fully disordered, at high temperature, and isn't the crystal's.", "An elastically stable crystal can still have unstable vibrations.", "The remaining notes are on the crystal's structure and ground state.", "The gap in r²SCAN is typically 20 to 30% too narrow, by our tests."], "structure": {"cell": {"a": 8.476, "c": 4.795}, "sites": [["Sc", "3e", 0.3742, 0, 0], ["Sc", "3f", 0.7096, 0, 0.5], ["Se", "1a", 0, 0, 0], ["Se", "2d", "1/3", "2/3", 0.4982], ["O", "6g", 0.0861, 0.201, 0.2087], ["O", "6g", 0.1336, 0.5844, 0.2846], ["O", "6g", 0.2268, 0.4654, 0.7129]], "relaxed_in": "r²SCAN", "starting_structure": "a guess, made by putting other elements into another crystal's structure, and relaxing or resizing it with learned potentials"}, "values": {"bulk_modulus_GPa": 175, "shear_modulus_GPa": 73.9, "young_modulus_GPa": 194, "poisson_ratio": 0.31, "elastically_stable": true, "elastic_constants_GPa": {"C11": 276, "C12": 122, "C13": 131, "C33": 251, "C44": 77.0, "C14": -0.8}, "density_g_per_cm3": 4.42, "hydrostatic_bulk_modulus_GPa": 175, "bulk_modulus_bounds_GPa": [175, 175], "shear_modulus_bounds_GPa": [73.6, 74.2], "universal_anisotropy_index": 0.04, "bulk_over_shear_modulus": 2.37, "young_moduli_along_x_y_z_GPa": [194, 194, 164], "linear_compressibilities_along_x_y_z_per_TPa": [1.83, 1.83, 2.07], "longitudinal_sound_speed_km_per_s": 7.86, "transverse_sound_speed_km_per_s": 4.09, "mean_sound_speed_km_per_s": 4.57, "debye_temperature_K": 611, "minimum_lattice_thermal_conductivity_W_per_m_K": 1.8}, "ground_state": {"method": "r²SCAN", "program": "dft", "energy_above_hull_meV_per_atom": 31, "magnetic_order": "none"}, "run_times": {"this_property": ["r²SCAN relaxation in a fixed cell for the elastic constants, 5 runs (27 atoms, 72 k-points): from 14 s (2 steps) to 39 s (5 steps) on 16 vCPUs (AMD EPYC), summing to 2.4 min."]}}